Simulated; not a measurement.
{"formula": "RbY(SO4)2", "space_group": "P2/c", "property": "orbital make-up of the electronic states", "method": {"name": "r²SCAN, with Löwdin's projections of the states", "program": "our DFT code", "known_error": "In our tests on 61 crystals, our DFT code and VASP agreed within 0.05 eV on a centre and 1 point on a share nine times in ten, but another choice of orbitals often changes a share by 10 to 60% of itself, and typically moves a centre by 0.1 eV, or by 0.3 for an early metal's d and 0.7 for a metal's p."}, "notes": ["Our DFT code projects the states on free atoms' orbitals, made orthogonal by Löwdin's method, and our own script averages over energy, so counts and shares are approximate.", "A shell's centre is the mean energy of the middle 80% of its filled states, over all its element's atoms, and its marks are the means around their 10% and 90% points. Its count includes its share of the bonds, so a formally empty shell has one too.", "What a shell has below the lowest energy that is counted, as in the 2s bands of N, O and F, is left out, so its count can be short.", "Energies are from the valence-band top, and states are counted down to −12 eV, or −17 for Rb 4p. A shell may have gaps between its marks, so its centre is a mean and needn't be a level. Weight in a distant band can pull a mark far out, and the centre too.", "The shares of the highest filled and the lowest empty state are means over any states that are degenerate with them. Those within 0.3 eV can differ, since a flatter band nearby can outweigh that state.", "The rest of the states lies in shells that aren't named, such as most elements' outer s, or in no orbital, as between the atoms. Most metals' empty p shells aren't projected on, so their neighbours' counts and shares take in part of that weight.", "The d shell of Y is wide enough to take in part of the neighbours' states, so its weight in the filled states can be too high.", "These states are calculated without spin–orbit coupling, which would split Rb 4p.", "The remaining notes are on the crystal's structure and ground state.", "The gap in r²SCAN is typically 20 to 30% too narrow, by our tests."], "values": {"filled_shells": {"Rb 4p": {"electrons_per_atom": 6.0, "centre_eV": -7.76, "lower_mark_eV": -8.0, "upper_mark_eV": -7.4}, "Y 4d": {"electrons_per_atom": 1.1, "centre_eV": -3.82, "lower_mark_eV": -7.7, "upper_mark_eV": -0.7}, "S 3p": {"electrons_per_atom": 1.2, "centre_eV": -5.93, "lower_mark_eV": -6.6, "upper_mark_eV": -3.9}, "O 2p": {"electrons_per_atom": 4.9, "centre_eV": -2.63, "lower_mark_eV": -6.5, "upper_mark_eV": -0.3}}, "shares_within_0.3_eV_of_the_valence_band_top_percent": {"O 2p": 98, "Y 4d": 1, "the rest": 1}, "shares_within_0.3_eV_of_the_conduction_band_bottom_percent": {"Y 4d": 85, "O 2p": 8, "S 3p": 3, "the rest": 4}, "shares_of_the_highest_filled_state_percent": {"O 2p": 99, "the rest": 1}, "shares_of_the_lowest_empty_state_percent": {"Y 4d": 86, "O 2p": 6, "S 3p": 4, "the rest": 4}}, "structure": {"cell": {"a": 8.809, "b": 5.151, "c": 7.686, "beta": 95.67}, "sites": [["Rb", "2e", 0, 0.19, 0.25], ["Y", "2f", 0.5, 0.1064, 0.25], ["S", "4g", 0.2831, 0.319, 0.8421], ["O", "4g", 0.1421, 0.3125, 0.9234], ["O", "4g", 0.2777, 0.1497, 0.685], ["O", "4g", 0.3225, 0.4119, 0.2965], ["O", "4g", 0.4166, 0.2075, 0.9579]], "relaxed_in": "r²SCAN", "starting_structure": "a guess, made by putting other elements into another crystal's structure, and relaxing or resizing it with learned potentials"}, "ground_state": {"method": "r²SCAN", "program": "our DFT code", "energy_above_hull_meV_per_atom": 0, "magnetic_order": "none"}, "notes_on_the_results": {"notes": ["The highest energy at which Rb 4p holds most of the states is −7.50 eV, and the next band begins 0.75 eV above that."]}, "run_times": {"this_property": ["Our DFT code, r²SCAN single point with density of states (24 atoms, 60 k-points, 616-point k-mesh for the density of states): 60 s on 16 vCPUs (Intel Xeon)."]}}